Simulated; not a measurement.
{"formula": "Ca2B5", "space_group": "C2/c", "property": "orbital make-up of the electronic states", "method": {"name": "r²SCAN, with Löwdin's projections of the states", "program": "our DFT code", "known_error": "In our tests on 61 crystals, our DFT code and VASP agreed within 0.05 eV on a centre and 1 point on a share nine times in ten, but another choice of orbitals often changes a share by 10 to 60% of itself, and typically moves a centre by 0.1 eV, or by 0.3 for an early metal's d and 0.7 for a metal's p."}, "notes": ["Our DFT code projects the states on free atoms' orbitals, made orthogonal by Löwdin's method, and our own script averages over energy, so counts and shares are approximate.", "A shell's centre is the mean energy of the middle 80% of its filled states, over all its element's atoms, and its marks are the means around their 10% and 90% points. Its count includes its share of the bonds, so a formally empty shell has one too.", "Energies are from the Fermi level, and states are counted down to −17 eV. A shell may have gaps between its marks, so its centre is a mean and needn't be a level. Weight in a distant band can pull a mark far out, and the centre too.", "Densities of states are of both spins, and are converged to about 5%, except beside narrow peaks and in dips. Those at the Fermi level are averaged over about 0.1 eV, so beside a steep edge they take in its tail.", "The rest of the states lies in shells that aren't named, such as most elements' outer s, or in no orbital, as between the atoms. Most metals' empty p shells aren't projected on, so their neighbours' counts and shares take in part of that weight.", "The empty d shell of Ca is projected on for the shares, and not for the counts.", "The d shell of Ca is wide enough to take in part of the neighbours' states, so its weight at the Fermi level can be too high."], "values": {"filled_shells": {"B 2p": {"electrons_per_atom": 2.7, "centre_eV": -4.42, "lower_mark_eV": -9.8, "upper_mark_eV": -1.5}}, "states_at_the_fermi_level_per_eV_per_atom": 0.29, "mean_states_per_eV_per_atom_in_ranges_from_the_fermi_level": {"−1.5 to 0 eV": 0.14, "−0.3 to 0 eV": 0.3, "0 to 0.3 eV": 0.31, "0 to 1.5 eV": 0.26}, "shares_at_the_fermi_level_percent": {"B 2p": 43, "Ca 3d": 43, "the rest": 14}, "states_at_the_fermi_level_per_eV_per_atom_of_its_element": {"Ca 3d": 0.43, "B 2p": 0.17}}, "structure": {"cell": {"a": 15.102, "b": 7.187, "c": 7.21, "beta": 109.92}, "sites": [["Ca", "8f", 0.118, 0.0568, 0.2134], ["Ca", "8f", 0.1182, 0.4324, 0.5931], ["B", "8f", 0.0445, 0.248, 0.8436], ["B", "8f", 0.1624, 0.2495, 0.9403], ["B", "8f", 0.2495, 0.1621, 0.5878], ["B", "8f", 0.2496, 0.2872, 0.1733], ["B", "8f", 0.2502, 0.4237, 0.963]], "relaxed_in": "r²SCAN", "starting_structure": "a guess, made by putting other elements into another crystal's structure, and relaxing or resizing it with learned potentials"}, "ground_state": {"method": "r²SCAN", "program": "our DFT code", "energy_above_hull_meV_per_atom": 13, "magnetic_order": "none"}, "notes_on_the_results": {"notes": ["Within 1.5 eV of the Fermi level the density of states, per eV and atom and averaged over about 0.1 eV, is highest (0.44) at the lower end of that range. Unaveraged, it is under 0.002, as in a gap or a very light band, from about −1.07 to −0.82 eV."]}, "run_times": {"this_property": ["Our DFT code, r²SCAN single point with density of states, 2 runs (28 atoms, 6×6×6 k-mesh, 10×10×10 k-mesh for the density of states): 79 to 89 s each on 16 vCPUs (AMD EPYC).", "Of these, the runs added for the analysis of the shells (methods run: r²SCAN) used 21 vCPU-minutes.", "Of these, the runs added for the analysis of the Fermi level (methods run: r²SCAN) used 24 vCPU-minutes.", "A calculation may also rest on runs that weren't added for it."]}}